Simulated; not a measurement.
{"series": "Ordered monolayers: R–PO(OH)₂ → RPO₃H* + ½ H₂; bare Cu(110); 4.46 molecules per nm²", "what_changes": "the tail", "about": "These values are gathered from the members' own records, and the series may have further members that aren't given here. A pair of members is compared in the methods that have both. The methods disagree on it if two put it in opposite orders, each by more than any stated margin, and it's otherwise too close to tell if one is within that margin. Signs are counted likewise. A percentage is null where the mean size is within the margin. Agreement between methods doesn't show that they're right.", "quantities": [{"quantity": "the energy of the equation, per molecule, in eV", "methods_and_checks": ["Plane-wave PAW DFT in VASP 6.6.1, at 0 K with no vibrations. rev-vdW-DF2 relaxed the structures, and r²SCAN+rVV10, optB88-vdW and BEEF-vdW are single points on those. This slab is thin: in single points with six more planes, two layers bound about 0.05 eV (2 to 5%) more weakly, and their changes of work function were up to 0.1 eV more negative, which is a third of the smaller. These calculations missed our marks against measured monolayers, as their changes of work function are off by 69 to 87%, mostly too negative, and their energies are unchecked. A second, harder search of 55 random layers found a packing over 0.1 eV lower for 3 of them, by up to 0.3 eV (16%). It moved their changes of work function, which depend strongly on the packing, by about 0.14 eV (12%) on average, and by up to 1.6 eV."], "members": [{"member": "R = butyl", "rev-vdW-DF2": -2.23, "r²SCAN+rVV10": -2.62, "optB88-vdW": -2.49, "BEEF-vdW": -1.66}, {"member": "R = phenyl", "note": "A proton has passed between the cell's heads, which hold 0 and 2 acidic H, so the equation gives only their average form.", "rev-vdW-DF2": -2.14, "r²SCAN+rVV10": -2.55, "optB88-vdW": -2.4, "BEEF-vdW": -1.53}, {"member": "R = octyl", "rev-vdW-DF2": -2.56, "r²SCAN+rVV10": -2.98, "optB88-vdW": -2.97, "BEEF-vdW": -1.88}, {"member": "R = dodecyl", "rev-vdW-DF2": -2.91, "r²SCAN+rVV10": -3.34, "optB88-vdW": -3.45, "BEEF-vdW": -2.09}, {"member": "R = octadecyl", "rev-vdW-DF2": -3.43, "r²SCAN+rVV10": -3.87, "optB88-vdW": -4.21, "BEEF-vdW": -2.44}], "agreement": {"margin": 0.1, "all methods": {"on_each_member's_sign": {"agree": 5, "disagree": 0}, "on_each_pair's_order": {"agree": 9, "disagree": 0, "too_close_to_tell": 1}}, "r²SCAN+rVV10 against rev-vdW-DF2": {"on_each_member's_sign": {"agree": 5, "disagree": 0}, "on_each_pair's_order": {"agree": 9, "disagree": 0, "too_close_to_tell": 1}, "mean_difference": -0.418, "mean_absolute_difference_as_percent_of_the_mean_size": 15.7, "mean_absolute_difference_in_changes_between_members_as_percent_of_their_mean_size": 3.7}, "optB88-vdW against rev-vdW-DF2": {"on_each_member's_sign": {"agree": 5, "disagree": 0}, "on_each_pair's_order": {"agree": 9, "disagree": 0, "too_close_to_tell": 1}, "mean_difference": -0.45, "mean_absolute_difference_as_percent_of_the_mean_size": 17.0, "mean_absolute_difference_in_changes_between_members_as_percent_of_their_mean_size": 40.5}, "BEEF-vdW against rev-vdW-DF2": {"on_each_member's_sign": {"agree": 5, "disagree": 0}, "on_each_pair's_order": {"agree": 9, "disagree": 0, "too_close_to_tell": 1}, "mean_difference": 0.734, "mean_absolute_difference_as_percent_of_the_mean_size": 27.7, "mean_absolute_difference_in_changes_between_members_as_percent_of_their_mean_size": 32.2}}}, {"quantity": "the change of work function, in eV", "methods_and_checks": ["Plane-wave PAW DFT in VASP 6.6.1, at 0 K with no vibrations. rev-vdW-DF2 relaxed the structures, and r²SCAN+rVV10, optB88-vdW and BEEF-vdW are single points on those. This slab is thin: in single points with six more planes, two layers bound about 0.05 eV (2 to 5%) more weakly, and their changes of work function were up to 0.1 eV more negative, which is a third of the smaller. These calculations missed our marks against measured monolayers, as their changes of work function are off by 69 to 87%, mostly too negative, and their energies are unchecked. A second, harder search of 55 random layers found a packing over 0.1 eV lower for 3 of them, by up to 0.3 eV (16%). It moved their changes of work function, which depend strongly on the packing, by about 0.14 eV (12%) on average, and by up to 1.6 eV."], "members": [{"member": "R = butyl", "rev-vdW-DF2": -0.51, "r²SCAN+rVV10": -0.47, "optB88-vdW": -0.48, "BEEF-vdW": -0.33}, {"member": "R = phenyl", "note": "A proton has passed between the cell's heads, which hold 0 and 2 acidic H, so the equation gives only their average form.", "rev-vdW-DF2": -1.32, "r²SCAN+rVV10": -1.31, "optB88-vdW": -1.27, "BEEF-vdW": -1.15}, {"member": "R = octyl", "rev-vdW-DF2": -0.47, "r²SCAN+rVV10": -0.43, "optB88-vdW": -0.41, "BEEF-vdW": -0.3}, {"member": "R = dodecyl", "rev-vdW-DF2": -0.49, "r²SCAN+rVV10": -0.45, "optB88-vdW": -0.46, "BEEF-vdW": -0.32}, {"member": "R = octadecyl", "rev-vdW-DF2": -0.48, "r²SCAN+rVV10": -0.44, "optB88-vdW": -0.46, "BEEF-vdW": -0.31}], "agreement": {"margin": 0.3, "all methods": {"on_each_member's_sign": {"agree": 4, "disagree": 0, "too_close_to_tell": 1}, "on_each_pair's_order": {"agree": 4, "disagree": 0, "too_close_to_tell": 6}}, "r²SCAN+rVV10 against rev-vdW-DF2": {"on_each_member's_sign": {"agree": 5, "disagree": 0}, "on_each_pair's_order": {"agree": 4, "disagree": 0, "too_close_to_tell": 6}, "mean_difference": 0.034, "mean_absolute_difference_as_percent_of_the_mean_size": 5.2, "mean_absolute_difference_in_changes_between_members_as_percent_of_their_mean_size": 3.5}, "optB88-vdW against rev-vdW-DF2": {"on_each_member's_sign": {"agree": 5, "disagree": 0}, "on_each_pair's_order": {"agree": 4, "disagree": 0, "too_close_to_tell": 6}, "mean_difference": 0.038, "mean_absolute_difference_as_percent_of_the_mean_size": 5.8, "mean_absolute_difference_in_changes_between_members_as_percent_of_their_mean_size": 5.8}, "BEEF-vdW against rev-vdW-DF2": {"on_each_member's_sign": {"agree": 4, "disagree": 0, "too_close_to_tell": 1}, "on_each_pair's_order": {"agree": 4, "disagree": 0, "too_close_to_tell": 6}, "mean_difference": 0.172, "mean_absolute_difference_as_percent_of_the_mean_size": 26.3, "mean_absolute_difference_in_changes_between_members_as_percent_of_their_mean_size": 1.2}}}]}